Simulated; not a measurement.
{"series": "Diffusion of the Hf vacancy, at charge -4, along grain boundaries of HfO2 (monoclinic)", "what_changes": "the boundary", "about": "These values are gathered from the members' own records, and the series may have further members that aren't given here. A pair of members is compared in the methods that have both. The methods disagree on it if two put it in opposite orders, each by more than any stated margin, and it's otherwise too close to tell if one is within that margin. Signs are counted likewise. A percentage is null where the mean size is within the margin. Agreement between methods doesn't show that they're right.", "quantities": [{"quantity": "migration barrier in the easiest direction, in eV", "methods_and_checks": ["r²SCAN forms and saddles in the DFT code, from a learned potential's search, with the other methods as single points on those structures, scaled to their own lattices. They're at 0 K, with one defect in a small periodic cell. Each migration barrier counts from the lowest state in its own cell, so a boundary that binds the mover can have a higher one than the crystal and still carry more. A migration barrier leaves out the cost of forming the defect. A charged cell has no correction for its images. No antisites were sought. DD-PBE0 is a dielectric-dependent hybrid, whose share of exact exchange, 0.22, is one over r²SCAN's electronic permittivity of the host. This sort missed its lab check, of migration barriers in oxides. The mean error of r²SCAN was 2.69 eV for 6 measured activation energies, none in HfO₂ (75% of their size, with all of ours too low). Differences between movers in one oxide were off by 2.33 eV, or 166% of their measured size. A measured one can include the cost of forming the defect, which a migration barrier doesn't."], "members": [{"member": "(100) twin boundary", "r²SCAN": 2.12, "HSE06": 2.11, "DD-PBE0": 2.1, "PBEsol": 2.04}, {"member": "(110) twin boundary", "r²SCAN": 2.6, "HSE06": 2.62, "DD-PBE0": 2.6, "PBEsol": 2.52}, {"member": "(101) twin boundary", "r²SCAN": 2.66, "HSE06": 2.71, "DD-PBE0": 2.7, "PBEsol": 2.52}, {"member": "(011) twin boundary", "note": "For the Hf vacancy, at the boundary: the two grains differ in potential, which draws its charge to one side, and which a real boundary's space charge would partly screen.", "r²SCAN": 3.32, "HSE06": 3.36, "DD-PBE0": 3.33, "PBEsol": 3.14}, {"member": "(-111) twin boundary", "note": "For the Hf vacancy, at the boundary: the two grains differ in potential, which draws its charge to one side, and which a real boundary's space charge would partly screen.", "r²SCAN": 2.68, "HSE06": 2.8, "DD-PBE0": 2.78, "PBEsol": 2.53}], "agreement": {"margin": 0.05, "all methods": {"on_each_member's_sign": {"agree": 5, "disagree": 0}, "on_each_pair's_order": {"agree": 7, "disagree": 0, "too_close_to_tell": 3}}, "HSE06 against r²SCAN": {"on_each_member's_sign": {"agree": 5, "disagree": 0}, "on_each_pair's_order": {"agree": 9, "disagree": 0, "too_close_to_tell": 1}, "mean_difference": 0.044, "mean_absolute_difference_as_percent_of_the_mean_size": 1.8, "mean_absolute_difference_in_changes_between_members_as_percent_of_their_mean_size": 11.7}, "DD-PBE0 against r²SCAN": {"on_each_member's_sign": {"agree": 5, "disagree": 0}, "on_each_pair's_order": {"agree": 9, "disagree": 0, "too_close_to_tell": 1}, "mean_difference": 0.026, "mean_absolute_difference_as_percent_of_the_mean_size": 1.3, "mean_absolute_difference_in_changes_between_members_as_percent_of_their_mean_size": 11.3}, "PBEsol against r²SCAN": {"on_each_member's_sign": {"agree": 5, "disagree": 0}, "on_each_pair's_order": {"agree": 7, "disagree": 0, "too_close_to_tell": 3}, "mean_difference": -0.126, "mean_absolute_difference_as_percent_of_the_mean_size": 4.7, "mean_absolute_difference_in_changes_between_members_as_percent_of_their_mean_size": 10.9}}}, {"quantity": "migration barrier in the easiest direction less the perfect crystal's, in eV", "methods_and_checks": ["r²SCAN forms and saddles in the DFT code, from a learned potential's search, with the other methods as single points on those structures, scaled to their own lattices. They're at 0 K, with one defect in a small periodic cell. Each migration barrier counts from the lowest state in its own cell, so a boundary that binds the mover can have a higher one than the crystal and still carry more. A migration barrier leaves out the cost of forming the defect. A charged cell has no correction for its images. No antisites were sought. DD-PBE0 is a dielectric-dependent hybrid, whose share of exact exchange, 0.22, is one over r²SCAN's electronic permittivity of the host. This sort missed its lab check, of migration barriers in oxides. The mean error of r²SCAN was 2.69 eV for 6 measured activation energies, none in HfO₂ (75% of their size, with all of ours too low). Differences between movers in one oxide were off by 2.33 eV, or 166% of their measured size. A measured one can include the cost of forming the defect, which a migration barrier doesn't."], "members": [{"member": "(100) twin boundary", "r²SCAN": -0.1, "HSE06": -0.12, "DD-PBE0": -0.12, "PBEsol": -0.11}, {"member": "(110) twin boundary", "r²SCAN": 0.38, "HSE06": 0.39, "DD-PBE0": 0.38, "PBEsol": 0.37}, {"member": "(101) twin boundary", "r²SCAN": 0.45, "HSE06": 0.48, "DD-PBE0": 0.47, "PBEsol": 0.37}, {"member": "(011) twin boundary", "note": "For the Hf vacancy, at the boundary: the two grains differ in potential, which draws its charge to one side, and which a real boundary's space charge would partly screen.", "r²SCAN": 1.1, "HSE06": 1.12, "DD-PBE0": 1.11, "PBEsol": 0.98}, {"member": "(-111) twin boundary", "note": "For the Hf vacancy, at the boundary: the two grains differ in potential, which draws its charge to one side, and which a real boundary's space charge would partly screen.", "r²SCAN": 0.47, "HSE06": 0.57, "DD-PBE0": 0.56, "PBEsol": 0.38}], "agreement": {"margin": 0.05, "all methods": {"on_each_member's_sign": {"agree": 5, "disagree": 0}, "on_each_pair's_order": {"agree": 7, "disagree": 0, "too_close_to_tell": 3}}, "HSE06 against r²SCAN": {"on_each_member's_sign": {"agree": 5, "disagree": 0}, "on_each_pair's_order": {"agree": 9, "disagree": 0, "too_close_to_tell": 1}, "mean_difference": 0.028, "mean_absolute_difference_as_percent_of_the_mean_size": 7.2, "mean_absolute_difference_in_changes_between_members_as_percent_of_their_mean_size": 10.4}, "DD-PBE0 against r²SCAN": {"on_each_member's_sign": {"agree": 5, "disagree": 0}, "on_each_pair's_order": {"agree": 9, "disagree": 0, "too_close_to_tell": 1}, "mean_difference": 0.02, "mean_absolute_difference_as_percent_of_the_mean_size": 5.6, "mean_absolute_difference_in_changes_between_members_as_percent_of_their_mean_size": 9.6}, "PBEsol against r²SCAN": {"on_each_member's_sign": {"agree": 5, "disagree": 0}, "on_each_pair's_order": {"agree": 7, "disagree": 0, "too_close_to_tell": 3}, "mean_difference": -0.062, "mean_absolute_difference_as_percent_of_the_mean_size": 12.4, "mean_absolute_difference_in_changes_between_members_as_percent_of_their_mean_size": 12.0}}}]}